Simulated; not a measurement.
{"series": "Adsorption of H on metals with adsorbed O", "what_changes": "the metal, with its usual cover of O", "about": "These values are gathered from the members' own records, and the series may have further members that aren't given here. A pair of members is compared in the methods that have both. The methods disagree on it if two put it in opposite orders, each by more than any stated margin, and it's otherwise too close to tell if one is within that margin. Signs are counted likewise. A percentage is null where the mean size is within the margin. Agreement between methods doesn't show that they're right.", "quantities": [{"quantity": "adsorption energy, in eV", "methods_and_checks": ["Plane-wave PAW DFT, with one adsorbate in a periodic slab's cell. A learned potential proposed the poses, r²SCAN+rVV10 relaxed the best, and the other functionals took its lowest structure, which they relaxed again on metals and left as it was elsewhere, so another form may be lower in them. Each value is for the lowest structure found in which the adsorbate stays whole, counted from the clean slab and the free adsorbate, and is negative for binding. A member that reacted in every start, or in effect in its lowest structure, is missing. Reactions weren't searched for and no barrier was calculated, so a member with no remark on a lower product may be only metastable too. Members can also differ in their cell, as each one's coverage shows, and unlike surfaces in their slab's thickness and in how fully they're ended."], "members": [{"member": "Mo(110), with half a layer of O in threefold hollows (2×1)", "note": "0.9 per nm²; H bonded to the surface's Mo at 1.87 Å; its class is unchecked against measurements", "r²SCAN+rVV10": -2.8, "rev-vdW-DF2": -2.82, "vdW-DF2": -2.6, "RPBE": -2.55}, {"member": "Ru(0001), with a quarter layer of O in hcp hollows (2×2)", "note": "1.0 per nm²; H bonded to the surface's Ru at 1.87 Å; its class is unchecked against measurements", "r²SCAN+rVV10": -2.76, "rev-vdW-DF2": -2.78, "vdW-DF2": -2.5, "RPBE": -2.5}, {"member": "W(110), with half a layer of O in threefold hollows (2×1)", "note": "0.9 per nm²; H bonded to the surface's W at 1.86 Å; its class is unchecked against measurements", "r²SCAN+rVV10": -2.88, "rev-vdW-DF2": -2.88, "vdW-DF2": -2.64, "RPBE": -2.63}, {"member": "Ir(111), with a quarter layer of O in fcc hollows (2×2)", "note": "1.0 per nm²; H bonded to the surface's Ir at 1.58 Å; its class is unchecked against measurements", "r²SCAN+rVV10": -2.93, "rev-vdW-DF2": -2.92, "vdW-DF2": -2.73, "RPBE": -2.64}, {"member": "Pt(111), with a quarter layer of O in fcc hollows (2×2)", "note": "0.9 per nm²; H bonded to the surface's Pt at 1.55 Å; its class is unchecked against measurements; its own record has a doubt", "r²SCAN+rVV10": -2.81, "rev-vdW-DF2": -2.8, "vdW-DF2": -2.59, "RPBE": -2.51}], "agreement": {"margin": 0.05, "all methods": {"on_each_member's_sign": {"agree": 5, "disagree": 0}, "on_each_pair's_order": {"agree": 4, "disagree": 0, "too_close_to_tell": 6}}, "rev-vdW-DF2 against r²SCAN+rVV10": {"on_each_member's_sign": {"agree": 5, "disagree": 0}, "on_each_pair's_order": {"agree": 6, "disagree": 0, "too_close_to_tell": 4}, "mean_difference": -0.004, "mean_absolute_difference_as_percent_of_the_mean_size": 0.4, "mean_absolute_difference_in_changes_between_members_as_percent_of_their_mean_size": 21.4}, "vdW-DF2 against r²SCAN+rVV10": {"on_each_member's_sign": {"agree": 5, "disagree": 0}, "on_each_pair's_order": {"agree": 4, "disagree": 0, "too_close_to_tell": 6}, "mean_difference": 0.224, "mean_absolute_difference_as_percent_of_the_mean_size": 7.9, "mean_absolute_difference_in_changes_between_members_as_percent_of_their_mean_size": 38.1}, "RPBE against r²SCAN+rVV10": {"on_each_member's_sign": {"agree": 5, "disagree": 0}, "on_each_pair's_order": {"agree": 6, "disagree": 0, "too_close_to_tell": 4}, "mean_difference": 0.27, "mean_absolute_difference_as_percent_of_the_mean_size": 9.5, "mean_absolute_difference_in_changes_between_members_as_percent_of_their_mean_size": 33.3}}}]}